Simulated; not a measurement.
{"material": "Pm-3m TiIr₃(100) on I4₁/a BaWO₄(001)", "family": "metals on semiconductors and insulators", "design": {"substrate": "BaWO4", "film": "TiIr3", "fit": 1}, "method": "One abrupt interface between two stoichiometric slabs in vacuum, at 0 K, with the film strained to the substrate. Indices are on the axes of each space group's standard setting. Each crystal was relaxed beforehand in r²SCAN+rVV10 in VASP. The learned potential PET-MAD ranked its faces and endings, and with D3 chose the arrangement, and but for magnetic metals and some other magnets set the film's thinning and inner displacements and each slab's far face, which DFT holds as they are. r²SCAN+rVV10 in our DFT code (PAW, 480 eV, dipole correction) relaxed up to 6 Å on each side of the interface, and the same atoms of each slab alone, for up to three pairs of endings. The values are those of the pair with the highest work of separation less the cost of its two cuts, which is the potential's less what the bare slabs gain in DFT. Band edges are those of the unstrained bulk crystals in HSE06, plus any spin–orbit shift from r²SCAN in VASP, lined up by the atoms' potentials in each slab's middle, and followed to the interface along any field there.", "check_against_measurements": {"summary": "The barriers were compared with published measurements on 249 pairs, whatever face was measured and with a pair's two barriers related by its measured gap, and were 0.45 eV off for electrons and 0.53 for holes (root mean square), with the largest misses on wide gaps. Their differences between two substrates under one metal beat predicting none, though for electrons only narrowly without the gaps of over 5 eV, but those between two metals on one substrate didn't: they were 0.44 eV off against 0.38, though 70% of those measured at 0.2 eV or more had the right sign. The works were compared with those of 62 pairs, mostly from liquid drops on ceramics or glass and then raised by 28% (the median by which the solid metals' calculated surface energies exceed their liquids' measured surface tensions), and were 0.76 J/m² too high on average, most of all on nitrides, SiC and diamond, and their differences were worse than predicting none (1.04 against 0.54 J/m²). The dipole is unchecked. Where two metals' barriers were calculated to differ by 0.65 eV or more, the measured difference was typically a third of that, so a ranking of metals is the calculation's, and may not hold in real contacts. The 25 electron barriers that were calculated at 0.6 eV or less, with 1.5 eV or more for holes, were 0.5 eV too low on average. About a fifth of the library was added after this comparison: most of its magnets, ordered alloys and semimetals, every crystal of over 24 atoms, and those with Pr, Nd or a noble gas. Eleven electron barriers with those metals, seven of them Cr's, were then 0.77 eV off, or 0.43 without Cr on BN, which was 2.2 eV too low. Three more were stopped unfinished.", "properties": {"electron barrier": {"bar": "missed, with an error in a change of substrate of 0.63 eV, against a bar of 0.40 and 1.31 for predicting no change", "least_change_taken_as_resolved": "0.65 eV"}, "hole barrier": {"bar": "missed, with an error in a change of substrate of 0.80 eV, against a bar of 0.40 and 1.71 for predicting no change", "least_change_taken_as_resolved": "0.8 eV"}}, "failed": {"a barrier's change between two metals on one substrate": "an error of 0.44 eV, against a bar of 0.40 and 0.38 for predicting no change", "work of separation": "an error in a change of 1.04 J/m², against a bar of 0.45 and 0.54 for predicting no change"}}, "known_limit": "Against measurements of liquid metals on crystals with a gap, this method's works of separation did worse than predicting no change. They are those of ideal, clean faces, and can be many times the measured ones, above all on diamond, SiC and nitrides. Our DFT code often warns that a k-mesh, which is shifted off Γ, lacks the crystal's symmetry. For 107 bulk crystals with that warning, the HSE06 gaps were within 0.1 eV of VASP's. Its effect on the slabs is untested.", "warnings": ["Nothing tests how far the two crystals would react in time, or whether this interface could be grown. Other faces, endings or oxygen contents can give very different values."], "substrate": {"formula": "BaWO4", "space_group": "I4_1/a", "lattice_lengths_A": [5.609, 5.609, 12.56], "face": "(001)", "cells_in_the_ending": 1, "outer_planes_before_relaxing": "O₂, BaW at 1.0 Å, O₂ at 2.0 Å", "on_the_relaxed_bare_face": "each element's outermost atom lies at a depth of 0.0 Å for O, 0.9 Å for Ba and 1.0 Å for W", "hse06_gap_eV": 6.22, "r2scan_rvv10_gap_without_spin_orbit_coupling_eV": 5.19, "spin_orbit_coupling_included": true, "bare_ionisation_energy_eV": 8.03, "bare_electron_affinity_eV": 1.82}, "film": {"formula": "TiIr3", "space_group": "Pm-3m", "lattice_lengths_A": [3.841, 3.841, 3.841], "face": "(100)", "cells_in_the_ending": 1, "outer_planes_before_relaxing": "TiIr, Ir₂ at 1.9 Å", "on_the_relaxed_bare_face": "each element's outermost atom lies at a depth of 0.0 Å for Ir and 0.1 Å for Ti", "note": "The lattice lengths are the unstrained crystal's, and the bare levels the strained film's.", "bare_work_function_eV": 5.05}, "fit": "2 cells of TiIr₃(100) on 1 of BaWO₄(001), with [01-1] along [100], in 31.5 Å² and 60 atoms; the film is strained by +3.3% and +3.3% in the plane and −2.7% along its normal", "values": {"electron_barrier_eV": 2.14, "hole_barrier_eV": 4.08, "work_of_separation_J_per_m2": 1.81, "shortest_distance_across_A": 1.98, "interface_dipole_eV": 1.09}, "standard_errors": {}, "definitions": {"electron_barrier_eV": "The substrate's conduction edge less the Fermi level.", "hole_barrier_eV": "The Fermi level less the substrate's valence edge.", "work_of_separation_J_per_m2": "The energy to part the interface into two relaxed slabs, with the film still strained.", "shortest_distance_across_A": "The shortest distance between an atom of the substrate and one of the film.", "interface_dipole_eV": "How far joining raises the film's levels against the substrate's, from where a common vacuum level puts them."}, "search": ["the learned potential PET-MAD, with D3's dispersion, relaxed 32 placings of 2 pairs of endings, and has a work of separation of 1.92 J/m² for this one", "BaWO₄ ends, before relaxing and in one cell of its face, in O₂, BaW at 1.0 Å, O₂ at 2.0 Å", "TiIr₃ ends, before relaxing and in one cell of its face, in TiIr, Ir₂ at 1.9 Å"], "other_endings": ["in the same DFT with TiIr₃ ending in Ir₂, TiIr at 1.9 Å, which ranks 0.69 J/m² behind: electron barrier 2.12 eV, hole barrier 4.10 eV, dipole +1.23 eV and work of separation 1.15 J/m², with a bare work function of 5.16 eV for TiIr₃ and Ir–O nearest across (its joined cell's furthest atom, of O, moved 0.47 Å)"], "bonding": "shortest distance across 1.98 Å (Ti–O, the film's atom first); contacts within 1.17 times their covalent radii and 0.7 Å of both atoms' shortest: Ti–O 6.4 per nm² at 1.98–2.01 Å, Ir–O 3.2 per nm² at 2.22 Å, Ir–W 3.2 per nm² at 2.66 Å, Ir–Ba 3.2 per nm² at 3.20 Å", "structure": {"cell_A": [[5.609, 0.0, 0.0], [0.0, 5.609, 0.0], [0.0, 0.0, 43.2]], "symbols": "O O Ba W O O O O Ba W O O O O Ba W O O O O Ba W O O O O Ba W O O O O Ba W O O Ir Ir Ti Ir Ir Ir Ti Ir Ir Ir Ti Ir Ir Ir Ti Ir Ir Ir Ti Ir Ir Ir Ti Ir", "substrate_atoms": 36, "positions_from_the_learned_potential_A": [[1.21, 3.6, 7.27], [4.38, 2.01, 7.27], [2.81, 5.61, 8.19], [5.61, 2.8, 8.28], [4.8, 4.11, 9.22], [0.81, 1.49, 9.21], [3.53, 1.51, 10.35], [2.08, 4.1, 10.34], [0.0, 0.0, 11.33], [2.81, 2.8, 11.33], [1.51, 2.09, 12.33], [4.1, 3.52, 12.33], [4.1, 0.72, 13.47], [1.51, 4.89, 13.47], [0.0, 2.8, 14.47], [2.8, 0.0, 14.47], [2.09, 1.3, 15.47], [3.52, 4.31, 15.47], [0.72, 4.31, 16.61], [4.89, 1.3, 16.61], [2.8, 2.8, 17.61], [0.0, 0.0, 17.61], [4.31, 4.89, 18.61], [1.3, 0.72, 18.61], [1.3, 3.52, 19.75], [4.31, 2.09, 19.75], [2.81, 0.0, 20.77], [0.0, 2.8, 20.73], [4.92, 4.1, 21.73], [0.7, 1.49, 21.72], [3.38, 1.64, 23.22], [2.28, 4.27, 23.25], [5.58, 0.0, 23.82], [2.67, 2.85, 24.28], [0.95, 2.33, 24.72], [3.99, 3.91, 25.24], [2.3, 0.91, 35.93], [5.11, 0.92, 35.93], [0.9, 2.32, 34.21], [0.89, 5.12, 34.22], [2.3, 0.91, 32.3], [5.1, 0.91, 32.3], [0.88, 2.31, 30.5], [0.89, 5.12, 30.44], [2.31, 0.96, 28.58], [5.09, 0.93, 28.55], [0.92, 2.27, 26.7], [0.94, 5.14, 26.84], [5.1, 3.71, 35.93], [2.3, 3.72, 35.93], [3.7, 5.12, 34.21], [3.7, 2.31, 34.22], [5.1, 3.72, 32.3], [2.3, 3.72, 32.3], [3.7, 5.12, 30.49], [3.71, 2.32, 30.45], [5.1, 3.7, 28.52], [2.31, 3.7, 28.58], [3.66, 5.1, 26.81], [3.63, 2.27, 26.7]], "relaxed_positions_A": [[1.21, 3.6, 7.27], [4.38, 2.01, 7.27], [2.81, 5.61, 8.19], [5.61, 2.8, 8.28], [4.8, 4.11, 9.22], [0.81, 1.49, 9.21], [3.53, 1.51, 10.35], [2.08, 4.1, 10.34], [0.0, 0.0, 11.33], [2.81, 2.8, 11.33], [1.51, 2.09, 12.33], [4.1, 3.52, 12.33], [4.1, 0.72, 13.47], [1.51, 4.89, 13.47], [0.0, 2.8, 14.47], [2.8, 0.0, 14.47], [2.09, 1.3, 15.47], [3.52, 4.31, 15.47], [0.72, 4.31, 16.61], [4.89, 1.3, 16.61], [2.8, 2.8, 17.61], [0.0, 0.0, 17.61], [4.31, 4.89, 18.61], [1.3, 0.72, 18.61], [1.3, 3.52, 19.75], [4.31, 2.09, 19.75], [2.8, 0.0, 20.85], [0.0, 2.8, 20.73], [4.93, 4.11, 21.73], [0.69, 1.5, 21.72], [3.38, 1.62, 23.19], [2.26, 4.28, 23.22], [5.59, -0.01, 23.84], [2.67, 2.85, 24.25], [0.95, 2.32, 24.71], [4.01, 3.91, 25.18], [2.3, 0.9, 35.9], [5.11, 0.91, 35.9], [0.9, 2.31, 34.18], [0.9, 5.11, 34.18], [2.3, 0.9, 32.27], [5.11, 0.9, 32.27], [0.89, 2.3, 30.45], [0.9, 5.11, 30.43], [2.32, 0.95, 28.53], [5.08, 0.92, 28.51], [0.93, 2.3, 26.69], [0.93, 5.12, 26.85], [5.11, 3.7, 35.9], [2.31, 3.71, 35.9], [3.71, 5.11, 34.18], [3.7, 2.3, 34.18], [5.11, 3.71, 32.27], [2.3, 3.71, 32.27], [3.71, 5.12, 30.44], [3.71, 2.31, 30.44], [5.1, 3.69, 28.51], [2.31, 3.69, 28.55], [3.64, 5.08, 26.77], [3.65, 2.28, 26.65]], "largest_force_eV_per_A": 0.075}, "run_times": ["structure search with the learned potential PET-MAD and D3 (60 atoms): 201 s on 16 vCPUs (AMD EPYC).", "r²SCAN+rVV10 potentials and edges of a bulk crystal in our DFT code (12 atoms): 6 s on 16 vCPUs (AMD EPYC).", "HSE06 band edges of a bulk crystal in our DFT code (12 atoms): 25 s on 16 vCPUs (Intel Xeon).", "r²SCAN+rVV10 relaxation of a slab in our DFT code, 5 runs (24 to 60 atoms): 41 to 216 s each on 16 vCPUs (AMD EPYC, Intel Xeon).", "r²SCAN+rVV10 single point of a slab in our DFT code, 5 runs (24 to 60 atoms): 27 to 110 s each on 16 vCPUs (AMD EPYC)."]}